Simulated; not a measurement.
{"series": "Paramagnetic pairs with a vacancy of O in rock-salt MgO, at the charge -1", "what_changes": "its partner (a small v is a vacancy)", "about": "These values are gathered from the members' own records, and the series may have further members that aren't given here. A pair of members is compared in the methods that have both. The methods disagree on it if two put it in opposite orders, each by more than any stated margin, and it's otherwise too close to tell if one is within that margin. Signs are counted likewise. A percentage is null where the mean size is within the margin. Agreement between methods doesn't show that they're right.", "quantities": [{"quantity": "the principal hyperfine coupling of ²⁵Mg, for the shell and along the axis where it's largest in HSE06, in MHz", "methods_and_checks": ["These are calculated by DFT in VASP, in HSE06, a dielectric-dependent PBE0, r²SCAN and PBEsol, all at HSE06's static structure, with no spin–orbit coupling. Even in the hybrids, a small isotropic part can be off by tens of per cent or more for that reason, as each record's tests on radicals show. Each cell has one k-point. For the same spin density a coupling goes as 1/S. Against measured couplings, HSE06's median error in size was 7% for nuclei other than transition-metal guests' own, which passed our check, and 39% for those, which missed it: d³ and d⁵ ions were too small, and the d⁷ and d⁸ ions of Co, Ni and Cu too large."], "members": [{"member": "Ti_Mg, S = 3/2", "note": "the PAW file's error in its metal's a is large", "HSE06": -8.94, "DD-PBE0": -8.74, "r²SCAN": -9.33, "PBEsol": -9.1}, {"member": "v_Mg, S = 1/2", "HSE06": -26.3, "DD-PBE0": -26.2, "r²SCAN": -25.5, "PBEsol": -27.0}], "agreement": {"margin": 1.0, "all methods": {"on_each_member's_sign": {"agree": 2, "disagree": 0}, "on_each_pair's_order": {"agree": 1, "disagree": 0}}, "DD-PBE0 against HSE06": {"on_each_member's_sign": {"agree": 2, "disagree": 0}, "on_each_pair's_order": {"agree": 1, "disagree": 0}, "mean_difference": 0.15, "mean_absolute_difference_as_percent_of_the_mean_size": 0.9, "mean_absolute_difference_in_changes_between_members_as_percent_of_their_mean_size": 0.6}, "r²SCAN against HSE06": {"on_each_member's_sign": {"agree": 2, "disagree": 0}, "on_each_pair's_order": {"agree": 1, "disagree": 0}, "mean_difference": 0.205, "mean_absolute_difference_as_percent_of_the_mean_size": 3.4, "mean_absolute_difference_in_changes_between_members_as_percent_of_their_mean_size": 6.9}, "PBEsol against HSE06": {"on_each_member's_sign": {"agree": 2, "disagree": 0}, "on_each_pair's_order": {"agree": 1, "disagree": 0}, "mean_difference": -0.43, "mean_absolute_difference_as_percent_of_the_mean_size": 2.4, "mean_absolute_difference_in_changes_between_members_as_percent_of_their_mean_size": 3.1}}}, {"quantity": "the principal hyperfine coupling of ¹⁷O, for the shell and along the axis where it's largest in HSE06, in MHz", "methods_and_checks": ["These are calculated by DFT in VASP, in HSE06, a dielectric-dependent PBE0, r²SCAN and PBEsol, all at HSE06's static structure, with no spin–orbit coupling. Even in the hybrids, a small isotropic part can be off by tens of per cent or more for that reason, as each record's tests on radicals show. Each cell has one k-point. For the same spin density a coupling goes as 1/S. Against measured couplings, HSE06's median error in size was 7% for nuclei other than transition-metal guests' own, which passed our check, and 39% for those, which missed it: d³ and d⁵ ions were too small, and the d⁷ and d⁸ ions of Co, Ni and Cu too large."], "members": [{"member": "Ti_Mg, S = 3/2", "note": "the PAW file's error in its metal's a is large", "HSE06": -9.55, "DD-PBE0": -9.29, "r²SCAN": -11.0, "PBEsol": -10.3}, {"member": "v_Mg, S = 1/2", "HSE06": -29.2, "DD-PBE0": -29.4, "r²SCAN": -31.1, "PBEsol": -29.4}], "agreement": {"margin": 1.0, "all methods": {"on_each_member's_sign": {"agree": 2, "disagree": 0}, "on_each_pair's_order": {"agree": 1, "disagree": 0}}, "DD-PBE0 against HSE06": {"on_each_member's_sign": {"agree": 2, "disagree": 0}, "on_each_pair's_order": {"agree": 1, "disagree": 0}, "mean_difference": 0.03, "mean_absolute_difference_as_percent_of_the_mean_size": 1.2, "mean_absolute_difference_in_changes_between_members_as_percent_of_their_mean_size": 2.3}, "r²SCAN against HSE06": {"on_each_member's_sign": {"agree": 2, "disagree": 0}, "on_each_pair's_order": {"agree": 1, "disagree": 0}, "mean_difference": -1.68, "mean_absolute_difference_as_percent_of_the_mean_size": 8.6, "mean_absolute_difference_in_changes_between_members_as_percent_of_their_mean_size": 2.3}, "PBEsol against HSE06": {"on_each_member's_sign": {"agree": 2, "disagree": 0}, "on_each_pair's_order": {"agree": 1, "disagree": 0}, "mean_difference": -0.475, "mean_absolute_difference_as_percent_of_the_mean_size": 2.5, "mean_absolute_difference_in_changes_between_members_as_percent_of_their_mean_size": 2.8}}}]}